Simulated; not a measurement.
{"formula": "Y20Sn12C", "space_group": "P2/m", "property": "orbital make-up of the electronic states", "method": {"name": "r²SCAN, with Löwdin's projections of the states", "program": "our DFT code", "known_error": "In our tests on 61 crystals, our DFT code and VASP agreed within 0.05 eV on a centre and 1 point on a share nine times in ten, but another choice of orbitals often changes a share by 10 to 60% of itself, and typically moves a centre by 0.1 eV, or by 0.3 for an early metal's d and 0.7 for a metal's p."}, "notes": ["Our DFT code projects the states on free atoms' orbitals, made orthogonal by Löwdin's method, and our own script averages over energy, so counts and shares are approximate.", "A shell's centre is the mean energy of the middle 80% of its filled states, over all its element's atoms, and its marks are the means around their 10% and 90% points. Its count includes its share of the bonds, so a formally empty shell has one too.", "Energies are from the Fermi level, and states are counted down to −17 eV. A shell may have gaps between its marks, so its centre is a mean and needn't be a level. Weight in a distant band can pull a mark far out, and the centre too.", "Densities of states are of both spins, and are converged to about 5%, except beside narrow peaks and in dips. Those at the Fermi level are averaged over about 0.1 eV, so beside a steep edge they take in its tail.", "The rest of the states lies in shells that aren't named, such as most elements' outer s, or in no orbital, as between the atoms. Most metals' empty p shells aren't projected on, so their neighbours' counts and shares take in part of that weight.", "The d shell of Y is wide enough to take in part of the neighbours' states, so its weight in the filled states and at the Fermi level can be too high.", "These states are calculated without spin–orbit coupling, which would split Sn 5p."], "values": {"filled_shells": {"Y 4d": {"electrons_per_atom": 2.0, "centre_eV": -1.81, "lower_mark_eV": null, "upper_mark_eV": -0.3}, "Sn 5s": {"electrons_per_atom": 1.3, "centre_eV": -7.46, "lower_mark_eV": -8.2, "upper_mark_eV": -5.7}, "Sn 5p": {"electrons_per_atom": 3.2, "centre_eV": -2.09, "lower_mark_eV": -3.6, "upper_mark_eV": -0.9}, "C 2p": {"electrons_per_atom": 3.3, "centre_eV": -2.11, "lower_mark_eV": -3.3, "upper_mark_eV": -1.2}}, "states_at_the_fermi_level_per_eV_per_atom": 0.51, "mean_states_per_eV_per_atom_in_ranges_from_the_fermi_level": {"−1.5 to 0 eV": 0.64, "−0.3 to 0 eV": 0.42, "0 to 0.3 eV": 0.54, "0 to 1.5 eV": 0.73}, "shares_at_the_fermi_level_percent": {"Y 4d": 86, "Sn 5p": 7, "C 2p": 1, "the rest": 6}, "states_at_the_fermi_level_per_eV_per_atom_of_its_element": {"Y 4d": 0.71, "Sn 5s": 0.007, "Sn 5p": 0.093, "C 2p": 0.12}}, "structure": {"cell": {"a": 6.612, "b": 15.491, "c": 8.947, "beta": 90.01}, "sites": [["Y", "2i", 0, 0.3349, 0], ["Y", "2j", 0.5, 0.331, 0], ["Y", "2k", 0, 0.1686, 0.5], ["Y", "2l", 0.5, 0.1642, 0.5], ["Y", "2m", 0.224, 0, 0.7731], ["Y", "2n", 0.2516, 0.5, 0.26], ["Y", "4o", 0.2241, 0.1133, 0.1139], ["Y", "4o", 0.251, 0.3802, 0.6191], ["Sn", "2m", 0.2443, 0, 0.3998], ["Sn", "2n", 0.2537, 0.5, 0.8945], ["Sn", "4o", 0.2476, 0.1993, 0.8009], ["Sn", "4o", 0.2519, 0.3023, 0.302], ["C", "1a", 0, 0, 0]], "relaxed_in": "r²SCAN", "starting_structure": "a guess, made by putting other elements into another crystal's structure, and relaxing or resizing it with learned potentials"}, "ground_state": {"method": "r²SCAN", "program": "our DFT code", "energy_above_hull_meV_per_atom": 0, "magnetic_order": "none"}, "notes_on_the_results": {"notes": ["Part of Y 4d lies far down, among the s bands, which pull its lower mark down to −5.8 eV, so that isn't given as a value.", "Within 1.5 eV of the Fermi level the density of states, per eV and atom and averaged over about 0.1 eV, is highest (1.10) at −1.00 eV. It stays above half of that from −2.53 to −0.73 eV, which reaches beyond those 1.5 eV. Within 1.5 eV of the Fermi level it is lowest (0.36) at −0.25 eV."]}, "run_times": {"this_property": ["Our DFT code, r²SCAN single point with density of states (33 atoms, 72 k-points, 400-point k-mesh for the density of states): 11 min on 16 vCPUs (Intel Xeon)."]}}